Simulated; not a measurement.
{"title": "Diffusion of Ru through WSi₂, as an interstitial", "series": ["Guests in WSi₂, between the sites", "Ru in silicides, between the sites"], "method": "Plane-wave PAW DFT in our DFT code, in a neutral periodic cell of the ideal crystal, of fixed size, at 0 K, with no zero-point energy or spin–orbit coupling. The learned potential PET-OMat-S 1.0 proposed starting structures, and gives none of the values. r²SCAN relaxed them with quicker settings: a 2×2×2 k-mesh, a smearing of 0.2 eV, coarser grids, larger cores for a host's late metals, and plane waves that fade out around 390 eV. r²SCAN's energies are single points at those structures, on a 5×5×5 mesh (interpolated from a coarser one) with that cutoff at 450 eV and a search for lower electronic and magnetic states, and are extrapolated from a smearing of 0.1 eV to none. PBEsol, RPBE and optB86b-vdW gave single points on the coarse mesh, with spin only where r²SCAN has moments and with those structures stretched to each one's own lattice, and take r²SCAN's correction for the mesh.", "search": "The potential found 6 forms and tried 61 paths between them. r²SCAN then made 11 relaxations, screened the saddles that could matter by single points, and made 5 climbing-image elastic bands, from bent starts. No saddle's vibrations were calculated. The search lets the guest push out a host atom that stays near, but adds no other defect to the ideal crystal. This is diffusion through the perfect lattice, while in a real film grain boundaries are often much faster.", "definitions": "The migration barrier is the highest saddle of the lowest path found on which the guest can travel without end, over the defect's lowest form. The highest saddle over the guest's own element is the solution energy plus the barrier. The guest comes from hexagonal close-packed Ru. A relaxation volume is by how much the defect would swell the crystal at a fixed shape (which the bulk modulus also assumes), and directions are on the conventional cell's three axes.", "known_errors": "Interstitials' barriers in compounds haven't been checked against measurements. In tests, a final mesh 1.6 times as dense moved 9 barriers by 0.01 eV on average (0.4% of their size, and 0.03 eV at most), and 21 vacancies' formation energies by 0.03 eV on average (1.4% of their size, and 0.13 eV at most). Cells of twice the size moved 14 barriers by 0.09 eV on average (3.0% of their size, and 0.39 eV at most), and 12 vacancies' formation energies by 0.07 eV on average (2.3% of their size, and 0.29 eV at most). VASP in our DFT code's place moved 7 barriers by 0.01 eV on average (0.3% of their size, and 0.02 eV at most), and 4 vacancies' formation energies by 0.01 eV on average (0.3% of their size, and 0.02 eV at most). The search can miss a lower path or form. Of 53 routes that a test searched again, twice as hard and with other potentials, 4 ended with a saddle or a resting form over 0.1 eV lower, and 2 with one that much higher, by up to 23% of the barrier. ", "host": {"name": "WSi₂", "structure": "tetragonal MoSi₂ type", "space_group": "I4/mmm (139)", "r²SCAN lattice constants, Å": [3.212, 3.212, 7.804], "r²SCAN bulk modulus, GPa": 234, "supercell": "192 sites, at least 15.03 Å from their images", "formation energy, eV per atom": {"r²SCAN": -0.31, "PBEsol": -0.45, "RPBE": -0.3, "optB86b-vdW": -0.31}, "r²SCAN mean Bader charges, e": {"W": 0.09, "Si": -0.05}, "r²SCAN chemical potentials, in eV from the pure elements'": {"W-rich": {"W": 0.0, "Si": -0.47}, "Si-rich": {"W": -0.93, "Si": 0.0}}}, "values": {"migration barrier, eV": {"r²SCAN": 2.77, "PBEsol": 2.8, "RPBE": 2.76, "optB86b-vdW": 2.78}, "solution energy, eV": {"r²SCAN": 5.49, "PBEsol": 5.37, "RPBE": 4.93, "optB86b-vdW": 5.02}, "highest saddle over the guest's own element, eV": {"r²SCAN": 8.26, "PBEsol": 8.17, "RPBE": 7.69, "optB86b-vdW": 7.8}, "directions": "That barrier is for travel within the (0 0 1) plane or any equivalent.", "migration barrier in all three dimensions, eV": {"r²SCAN": 3.18, "PBEsol": 3.07, "RPBE": 2.98, "optB86b-vdW": 3.02}, "agreement": "r²SCAN, PBEsol, RPBE and optB86b-vdW put the migration barrier from 2.76 to 2.80 eV, a spread of 1% of r²SCAN's value."}, "rates": {"about": "Each is log₁₀ of a rate in s⁻¹, as ν exp(−E/kT) with that functional's energy. ν is 5.5 THz, the frequency in a sine-shaped well of the limiting hop's r²SCAN height, length and mass. That leaves out the entropy and the number of equivalent hops, which can add two or more decades, and an error of 0.1 eV is 0.75 decades at 400 °C.", "one interstitial's passages over the highest saddle": {"100 °C": {"r²SCAN": -24.7, "PBEsol": -25.1, "RPBE": -24.6, "optB86b-vdW": -24.8}, "400 °C": {"r²SCAN": -8.0, "PBEsol": -8.3, "RPBE": -7.9, "optB86b-vdW": -8.1}, "800 °C": {"r²SCAN": -0.3, "PBEsol": -0.4, "RPBE": -0.2, "optB86b-vdW": -0.3}}}, "the lowest form, in r²SCAN": {"form": "The guest lies off the sites, 1.74 Å from the nearest.", "guest's nearest atoms' distances, Å": {"Si": [2.14, 2.14, 2.14, 2.14], "W": [2.66, 2.66, 2.66, 2.66]}, "guest's Bader charge, e": -2.77, "guest's Bader volume, Å³": 18.8, "guest's moment, μB": 0.0, "relaxation volume, Å³": 26.5, "atoms around the guest (x y z from it, Å)": "Si 2.02 0.00 0.70; Si -2.02 0.00 0.70; Si 0.00 2.02 -0.70; Si 0.00 -2.02 -0.70; W 0.00 1.71 2.04; W 1.71 0.00 -2.04; W 0.00 -1.71 2.04; W -1.71 0.00 -2.04"}, "the highest saddle, in r²SCAN": {"on a hop in which": "the guest moves 1.91 Å and an atom of Si moves 1.62 Å", "guest's nearest atoms' distances, Å": {"Si": [2.14, 2.18, 2.53, 2.6, 2.74], "W": [2.45, 2.7]}, "guest's moment, μB": 0.36, "relaxation volume, Å³": 25.8, "atoms around the guest (x y z from it, Å)": "Si -0.87 1.92 -0.38; Si 0.97 -1.49 -1.26; W 1.00 -1.44 1.71; Si 2.49 0.31 0.29; Si 1.22 2.01 -1.13; W -0.81 0.39 -2.54; Si -2.23 -1.17 -1.09; Si -0.66 0.36 2.69; W 0.91 2.13 1.57; Si -0.70 -2.81 0.23; W -2.31 -1.23 1.51; W 2.51 0.36 -2.41"}, "path": {"about": "Energies here are r²SCAN's with the quicker settings, over form A, which is the lowest with the final ones. These hops can be repeated without end, and each round advances the guest by 3.21 Å along [1 0 0] on average.", "forms": {"A": {"energy, eV": 0.0, "form": "The guest lies off the sites, 1.74 Å from the nearest."}, "B": {"energy, eV": 1.55, "form": "The guest is on a site of Si, 0.65 Å from its centre. An atom of Si (2.2 Å from the guest) lies off the sites, 2.18 Å from an atom of Si."}}, "hops": [{"from": "A", "to": "B", "in which": "the guest moves 1.91 Å and an atom of Si moves 1.62 Å", "top, eV": 2.78}, {"from": "B", "to": "A", "in which": "the guest moves 1.91 Å and an atom of Si moves 1.62 Å", "top, eV": 2.78}]}, "run_times": ["r²SCAN relaxation of the perfect supercell, in our DFT code (192 atoms): 130 s on 16 vCPUs (AMD EPYC).", "r²SCAN single points at the full cutoff, on the fine mesh with a search for lower electronic states, and on the coarse mesh, in our DFT code, 4 runs (192 to 193 atoms): 738 to 1,263 s each on 32 vCPUs (AMD EPYC).", "single points in PBEsol, RPBE, optB86b-vdW, in our DFT code, 2 runs (192 to 193 atoms): 273 to 3,324 s each on 8 vCPUs (AMD EPYC).", "relaxations of a reference crystal or molecule in each functional, in our DFT code, 8 runs (1 to 8 atoms): 5 to 49 s each on 8 vCPUs (AMD EPYC).", "a search for forms and paths with the learned potential PET-OMat-S 1.0, which only proposes structures (193 atoms): 856 s on 8 vCPUs (AMD EPYC).", "a stretch of the search for the lowest path, which is many r²SCAN relaxations and elastic bands, in our DFT code, 3 runs (193 atoms): 2,294 to 3,735 s each on 16 vCPUs (AMD EPYC)."]}